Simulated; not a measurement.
{"property": "how strain changes a point defect's energies", "host": "cuprite Cu2O", "formula": "Cu2O", "defect": "Mg on a site of Cu paired with a vacancy of Cu", "symbol": "Mg_Cu–v_Cu", "method": "Plane-wave PAW DFT in our DFT code, in a supercell of 120 sites with one k-point away from Γ, Gaussian smearing of 0.01 eV and no symmetry, at 0 K and without vibrations, dispersion or spin–orbit coupling. Each charge starts from its own lowest site, structure and spin, which a search of many sites, rebonded shapes and random moves had found in r²SCAN and HSE06, without strain and with an older build. HSE06 relaxed the atoms to 0.005 eV/Å without strain, and to 0.01 at each strain of the series. DD-r²SCAN and r²SCAN each moved the atoms again, without strain. Each method has its own lattice and elastic constants, and its cutoff's middle is 510 eV in HSE06, 570 eV in DD-r²SCAN and 570 eV in r²SCAN. DD-r²SCAN is a dielectric-dependent global hybrid on r²SCAN, whose 12.1% of exact exchange is the inverse of r²SCAN's optical permittivity. Each relaxed cell was searched for lower electronic states. A strained one starts from the unstrained structure and magnetic order, so another form may come lower under strain. Dipoles come from the stress less the perfect supercell's, averaged over the defect's own symmetry.", "known_error": "Against measurements, and as a share of their mean size, HSE06 missed the volumes of 12 dopants in Si, Ge, GaAs and diamond by 20% on average, the pressure shifts of 16 levels in Si, Ge, GaAs and InP by 19%, and the traceless dipoles of 6 defects in Si and diamond by 26%, with every clear sign right. Most of those levels' shifts are largely the band's own. No other host was checked, and so no oxide or nitride.", "definitions": "Strain and stress are positive in tension. The conventional cell's a lies along x and its b in the plane of x and y, and tensors are listed as xx, yy, zz, yz, xz and xy. The elastic dipole is minus the formation energy's slope in the strain, with the atoms' chemical potentials fixed. The relaxation volume is that energy's slope in the pressure, where 1 Å³ is 6.24 meV/GPa. It's the crystal's change of volume at a fixed number of sites. An atom's listed neighbours are only its nearest, and may leave out bonds that are over about a tenth longer. So these volumes and the series leave out the new site that a vacancy's atom may take elsewhere, which its formation volume and enthalpy would include. Under biaxial strain the crystal is a film on the named plane with a free face, and under uniaxial stress a bar along the named direction with free sides, both by linear elasticity. Slopes are for the printed orientation under each equivalent plane or direction. The series takes at each sign the one that lowers the energy most, as if the defect could turn. The values hold only for the printed form and its copies under the host's symmetry. Any form on an unlike site or along an unlike bond wasn't strained, though it can lie close in energy and have slopes of the other sign.", "notes": [], "host_crystal": {"space_group": "Pn-3m", "a_b_c_Å": {"HSE06": [4.282, 4.282, 4.282], "DD-r²SCAN": [4.249, 4.249, 4.249], "r²SCAN": [4.247, 4.247, 4.247]}, "volume_per_atom_Å3": {"HSE06": 13.08, "DD-r²SCAN": 12.78, "r²SCAN": 12.77}, "bulk_modulus_GPa": {"HSE06": 114, "DD-r²SCAN": 126, "r²SCAN": 128}, "elastic_constants_in_HSE06_GPa": {"C11": 127, "C12": 108, "C44": 13}, "band_gap_eV": {"HSE06": 1.97, "DD-r²SCAN": 1.83, "r²SCAN": 0.79}, "gap_under_pressure_meV_per_GPa": {"HSE06": 23.9, "DD-r²SCAN": 20.7, "r²SCAN": 18.2}}, "states": [{"charge": 0, "net_spin_μB": 0, "structure_in_HSE06": {"point_group_within_0.1_Å": "222", "in_words": "One Mg lies between the sites, with 4 O at 2.04 Å and 4 Cu at 2.79 to 2.80 Å. A site of Cu, which in the perfect crystal has 2 neighbours at a mean 1.85 Å, is empty, with 2 O at 1.65 Å from its middle. A second has the same distances. The host's other largest moves are O by 0.37 Å, O by 0.37 Å, O by 0.36 Å and O by 0.36 Å.", "nearest_atoms_Å": ["Mg 0.00 0.00 0.00", "O -0.99 1.78 0.04", "O 1.01 -0.03 -1.78", "O -0.99 -1.78 -0.04", "O 1.01 0.03 1.78", "Cu 2.32 -1.14 -1.07", "Cu 2.32 1.14 1.06", "Cu -2.31 -1.09 -1.15", "Cu -2.31 1.09 1.15"]}, "Bader_charges_and_volumes_in_HSE06": "Mg +1.74 e and 5.2 Å³; the perfect host's Cu +0.58 e and 14.2 Å³; the perfect host's O -1.16 e and 10.9 Å³", "elastic_dipole_eV": {"HSE06": [-10.5, -14.4, -14.4, 2.5, 0.0, 0.0], "DD-r²SCAN": [-12.6, -16.2, -16.2, 2.3, 0.0, 0.0], "r²SCAN": [-13.6, -16.9, -16.9, 2.2, 0.0, 0.0]}, "relaxation_volume_Å3": {"HSE06": -18.4, "DD-r²SCAN": -19.1, "r²SCAN": -19.8}, "slopes_of_the_formation_energy": {"meV_per_%_of_biaxial_strain": {"(0 0 1), (0 1 0)": {"HSE06": 4, "DD-r²SCAN": 4, "r²SCAN": 9}, "(1 0 0)": {"HSE06": 110, "DD-r²SCAN": 105, "r²SCAN": 101}}, "meV_per_%_of_strain_under_uniaxial_stress": {"[1 1 0], [1 0 1], [1 0 -1], [1 -1 0]": {"HSE06": 1, "DD-r²SCAN": 1, "r²SCAN": 2}, "[0 1 1]": {"HSE06": 4, "DD-r²SCAN": -4, "r²SCAN": -14}, "[0 1 -1]": {"HSE06": 70, "DD-r²SCAN": 63, "r²SCAN": 55}}}}], "agreement_of_the_methods": "Each of the defect's volumes and slopes has 3 methods. Of the 5 that aren't close to zero, they differ on the sign of 1 (the uniaxial slope for the charge 0 on [0 1 1]), and their range is a median 21% of the largest size. With r²SCAN in VASP at 600 eV, on the same lattice, elastic constants and k-points, the relaxation volume of the charge 0 is -19.8 Å³ against -19.8, which differs by 0% of the host's volume per atom. Its dipole's components change by up to 0.0 eV and its principal values by 0.0, of at most 19.1.", "series_in_HSE06": {"hydrostatic_pressure": {"volume_change_%": [-1.5, 0.0, 1.5], "pressure_GPa": [1.77, 0.0, -1.64], "band_gap_eV": [2.007, 1.966, 1.925], "charge_0": {"change_in_formation_energy_meV": [-209, 0, 185], "mean_distance_from_Mg_to_its_4_nearest_O_Å": [2.023, 2.042, 2.061], "mean_distance_from_an_empty_site_of_Cu_to_its_neighbours_Å": [1.622, 1.651, 1.678]}}, "biaxial_strain_on_(0 0 1)_unless_another_is_named": {"strain_%": [-2.0, -1.0, 0.0, 1.0, 2.0], "stress_GPa": [-1.04, -0.52, 0.0, 0.51, 1.02], "volume_change_per_unit_strain": 0.3, "band_gap_eV": [1.921, 1.945, 1.966, 1.904, 1.847], "charge_0": {"plane": ["(1 0 0)", "(1 0 0)", null, "(0 0 1)", "(0 0 1)"], "change_in_formation_energy_meV": [-215, -109, 0, 8, 19], "mean_distance_from_Mg_to_its_4_nearest_O_Å": [2.029, 2.036, 2.042, 2.045, 2.049], "mean_distance_from_an_empty_site_of_Cu_to_its_neighbours_Å": [1.645, 1.647, 1.651, 1.659, 1.667]}}, "uniaxial_stress_along_[1 1 0]_unless_another_is_named": {"strain_%": [-1.0, 0.0, 1.0], "stress_GPa": [-0.35, 0.0, 0.35], "volume_change_per_unit_strain": 0.1, "band_gap_eV": [1.945, 1.966, 1.945], "charge_0": {"direction": ["[0 1 -1]", null, "[1 1 0]"], "change_in_formation_energy_meV": [-68, 0, 4], "mean_distance_from_Mg_to_its_4_nearest_O_Å": [2.04, 2.042, 2.043], "mean_distance_from_an_empty_site_of_Cu_to_its_neighbours_Å": [1.653, 1.651, 1.653]}}}, "run_times": ["HSE06 relaxation and search for lower states of the perfect supercell, in our DFT code (120 atoms): 37 s on one H200.", "HSE06 relaxation and search for lower states, in our DFT code (119 atoms): 51 s on one H100.", "HSE06 relaxations and searches for lower states under strain of the perfect supercell, in our DFT code, 4 runs (120 atoms): 63 to 123 s each on one H200.", "HSE06 relaxations and searches for lower states under strain of the perfect supercell, in our DFT code (120 atoms): 4,237 s on 16 vCPUs (Intel Xeon).", "HSE06 relaxations and searches for lower states under strain, in our DFT code (119 atoms): 264 s on one H100.", "DD-r²SCAN relaxation and search for lower states of the perfect supercell, in our DFT code (120 atoms): 50 s on one H100.", "DD-r²SCAN relaxation and search for lower states, in our DFT code (119 atoms): 57 s on one H100.", "r²SCAN relaxation and search for lower states of the perfect supercell, in our DFT code (120 atoms): 319 s on 8 vCPUs (AMD EPYC).", "r²SCAN relaxation and search for lower states, in our DFT code (119 atoms): 426 s on 8 vCPUs (Intel Xeon)."]}